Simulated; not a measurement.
{"material": "F-43m SiC(110) on F-43m CdSe(110)", "family": "junctions of semiconductors and insulators", "design": {"substrate": "CdSe F-43m", "film": "SiC", "fit": 1}, "method": "One abrupt interface between two stoichiometric slabs in vacuum, at 0 K, with the film strained to the substrate. Indices are on the axes of each space group's standard setting. Each crystal was relaxed beforehand in r²SCAN+rVV10 in VASP. The learned potential PET-MAD ranked its faces and endings, and with D3 chose the arrangement, and but for magnetic metals and some other magnets set the film's thinning and inner displacements and each slab's far face, which DFT holds as they are. r²SCAN+rVV10 in our DFT code (PAW, 480 eV, dipole correction) relaxed up to 6 Å on each side of the interface, and the same atoms of each slab alone, for up to three pairs of endings. The values are those of the pair with the highest work of separation less the cost of its two cuts, which is the potential's less what the bare slabs gain in DFT. Band edges are those of the unstrained bulk crystals in HSE06, plus any spin–orbit shift from r²SCAN in VASP, lined up by the atoms' potentials in each slab's middle, and followed to the interface along any field there.", "check_against_measurements": {"summary": "The valence offsets were compared with published measurements on 103 pairs, whatever face was measured, and the conduction offsets on 40, many of them derived from measured gaps. They were 0.91 and 0.93 eV off (root mean square). Half of the valence offsets were within 0.38 eV, but 19 missed by over 1 eV, and the worst by 3.9 eV. Sorted afterwards, those with a face that is said to be made neutral by a partly filled plane, or with a warning of a field, did no better than predicting no change, and those with a gap of over 6 eV were about 1.2 eV off. The work and the dipole are unchecked. About a fifth of the library was added after this comparison: most of its magnets, ordered alloys and semimetals, every crystal of over 24 atoms, and those with Pr, Nd or a noble gas.", "properties": {"valence offset": {"bar": "missed, with a mean error in a change of 0.92 eV, against a bar of 0.35 and 1.76 for predicting no change", "least_change_taken_as_resolved": "0.95 eV"}, "conduction offset": {"bar": "missed, with a mean error in a change of 0.70 eV, against a bar of 0.35 and 1.42 for predicting no change", "least_change_taken_as_resolved": "0.95 eV"}}}, "known_limit": "Our DFT code often warns that a k-mesh, which is shifted off Γ, lacks the crystal's symmetry. For 107 bulk crystals with that warning, the HSE06 gaps were within 0.1 eV of VASP's. Its effect on the slabs is untested.", "warnings": ["Nothing tests how far the two crystals would react in time, or whether this interface could be grown. Other faces, endings or oxygen contents can give very different values."], "substrate": {"formula": "CdSe", "space_group": "F-43m", "lattice_lengths_A": [6.111, 6.111, 6.111], "face": "(110)", "cells_in_the_ending": 1, "outer_planes_before_relaxing": "CdSe, CdSe at 2.2 Å", "on_the_relaxed_bare_face": "each element's outermost atom lies at a depth of 0.0 Å for Se and 0.7 Å for Cd", "hse06_gap_eV": 1.39, "r2scan_rvv10_gap_without_spin_orbit_coupling_eV": 1.01, "spin_orbit_coupling_included": true, "bare_ionisation_energy_eV": 6.18, "bare_electron_affinity_eV": 4.79}, "film": {"formula": "SiC", "space_group": "F-43m", "lattice_lengths_A": [4.35, 4.35, 4.35], "face": "(110)", "cells_in_the_ending": 1, "outer_planes_before_relaxing": "SiC, SiC at 1.5 Å", "on_the_relaxed_bare_face": "each element's outermost atom lies at a depth of 0.0 Å for C and 0.2 Å for Si", "note": "The lattice lengths are the unstrained crystal's, and the bare levels the strained film's.", "hse06_gap_eV": 2.22, "r2scan_rvv10_gap_without_spin_orbit_coupling_eV": 1.68, "spin_orbit_coupling_included": false, "bare_ionisation_energy_eV": 6.68, "bare_electron_affinity_eV": 4.46}, "fit": "2 cells of SiC(110) on 1 of CdSe(110), with [001] along [1-10], in 26.4 Å² and 70 atoms; the film is strained by −0.7% and −0.7% in the plane and +0.3% along its normal", "values": {"valence_offset_eV": 0.01, "conduction_offset_eV": 0.84, "work_of_separation_J_per_m2": 1.34, "shortest_distance_across_A": 2.23, "interface_dipole_eV": 0.51, "alignment": "between types I and II, as the two valence edges are nearly level"}, "standard_errors": {}, "definitions": {"valence_offset_eV": "The film's valence edge less the substrate's.", "conduction_offset_eV": "The film's conduction edge less the substrate's.", "work_of_separation_J_per_m2": "The energy to part the interface into two relaxed slabs, with the film still strained.", "shortest_distance_across_A": "The shortest distance between an atom of the substrate and one of the film.", "interface_dipole_eV": "How far joining raises the film's levels against the substrate's, from where a common vacuum level puts them."}, "search": ["the learned potential PET-MAD, with D3's dispersion, relaxed 32 placings, and has a work of separation of 1.37 J/m² for this one", "CdSe ends, before relaxing and in one cell of its face, in CdSe, CdSe at 2.2 Å", "SiC ends, before relaxing and in one cell of its face, in SiC, SiC at 1.5 Å"], "other_endings": [], "bonding": "shortest distance across 2.23 Å (C–Cd, the film's atom first); contacts within 1.17 times their covalent radii and 0.7 Å of both atoms' shortest: C–Cd 3.8 per nm² at 2.23 Å, Si–Se 3.8 per nm² at 2.38 Å", "structure": {"cell_A": [[4.321, 0.0, 0.0], [0.0, 6.111, 0.0], [0.0, 0.0, 56.0]], "symbols": "Cd Se Cd Se Cd Se Cd Se Cd Se Cd Se Cd Se Cd Se Cd Se Cd Se Cd Se Si C Si C Si C Si C Si C Si C Si C Si C Si C Si C Si C Si C Si C Si C Si C Si C Si C Si C Si C Si C Si C Si C Si C Si C", "substrate_atoms": 22, "positions_from_the_learned_potential_A": [[0.0, 0.48, 8.33], [2.17, 1.69, 7.6], [2.17, 3.07, 9.82], [0.0, 4.6, 9.99], [0.01, 0.04, 12.15], [2.16, 1.57, 12.06], [2.16, 3.06, 14.26], [0.0, 4.58, 14.26], [0.0, 0.0, 16.42], [2.16, 1.53, 16.42], [2.16, 3.06, 18.58], [0.0, 4.58, 18.58], [0.0, 0.0, 20.74], [2.16, 1.53, 20.74], [2.16, 3.06, 22.9], [0.0, 4.58, 22.9], [0.02, 0.02, 25.02], [2.17, 1.53, 25.07], [2.14, 3.1, 27.19], [4.32, 4.57, 27.17], [0.03, 5.96, 29.32], [2.29, 1.45, 29.25], [3.54, 3.07, 48.16], [2.71, 1.54, 48.4], [1.6, 1.54, 46.91], [0.54, 3.07, 46.88], [3.76, 3.07, 45.31], [2.67, 1.54, 45.33], [1.6, 1.54, 43.79], [0.52, 3.07, 43.78], [3.76, 3.07, 42.25], [2.68, 1.54, 42.25], [1.6, 1.54, 40.7], [0.52, 3.07, 40.7], [3.76, 3.07, 39.16], [2.68, 1.54, 39.16], [1.6, 1.54, 37.62], [0.52, 3.07, 37.62], [3.76, 3.07, 36.08], [2.68, 1.54, 36.07], [1.6, 1.55, 34.52], [0.51, 3.07, 34.54], [3.76, 3.06, 32.96], [2.68, 1.54, 32.95], [1.51, 1.58, 31.46], [0.53, 3.07, 31.49], [3.54, 0.01, 48.16], [2.71, 4.6, 48.4], [1.6, 4.6, 46.91], [0.54, 0.01, 46.88], [3.76, 0.01, 45.31], [2.67, 4.6, 45.33], [1.6, 4.6, 43.79], [0.52, 0.02, 43.78], [3.76, 0.01, 42.25], [2.68, 4.6, 42.25], [1.6, 4.6, 40.7], [0.52, 0.01, 40.7], [3.76, 0.01, 39.16], [2.68, 4.6, 39.16], [1.6, 4.6, 37.62], [0.52, 0.01, 37.62], [3.76, 0.02, 36.08], [2.68, 4.6, 36.09], [1.6, 4.59, 34.58], [0.52, 0.02, 34.53], [3.75, 0.03, 32.98], [2.71, 4.6, 33.02], [1.38, 4.57, 31.77], [0.55, 0.01, 31.49]], "relaxed_positions_A": [[0.0, 0.48, 8.33], [2.17, 1.69, 7.6], [2.17, 3.07, 9.82], [0.0, 4.6, 9.99], [0.01, 0.04, 12.15], [2.16, 1.57, 12.06], [2.16, 3.06, 14.26], [0.0, 4.58, 14.26], [0.0, 0.0, 16.42], [2.16, 1.53, 16.42], [2.16, 3.06, 18.58], [0.0, 4.58, 18.58], [0.0, 0.0, 20.74], [2.16, 1.53, 20.74], [2.16, 3.06, 22.9], [0.0, 4.58, 22.9], [0.01, 0.03, 25.03], [2.17, 1.54, 25.06], [2.15, 3.1, 27.19], [4.31, 4.57, 27.16], [-0.04, 5.93, 29.36], [2.23, 1.42, 29.21], [3.55, 3.07, 48.17], [2.72, 1.54, 48.41], [1.61, 1.54, 46.93], [0.55, 3.07, 46.89], [3.77, 3.07, 45.32], [2.68, 1.54, 45.34], [1.61, 1.54, 43.8], [0.53, 3.07, 43.79], [3.77, 3.07, 42.26], [2.68, 1.54, 42.26], [1.61, 1.54, 40.71], [0.52, 3.07, 40.71], [3.77, 3.07, 39.17], [2.68, 1.54, 39.17], [1.61, 1.54, 37.63], [0.52, 3.07, 37.63], [3.77, 3.06, 36.08], [2.68, 1.54, 36.08], [1.61, 1.54, 34.53], [0.52, 3.06, 34.55], [3.78, 3.06, 32.96], [2.69, 1.54, 32.95], [1.52, 1.58, 31.47], [0.52, 3.08, 31.47], [3.55, 0.01, 48.17], [2.72, 4.59, 48.41], [1.61, 4.59, 46.93], [0.55, 0.01, 46.89], [3.77, 0.01, 45.32], [2.68, 4.59, 45.34], [1.61, 4.6, 43.8], [0.53, 0.01, 43.79], [3.77, 0.01, 42.26], [2.68, 4.59, 42.26], [1.61, 4.59, 40.71], [0.52, 0.01, 40.71], [3.77, 0.01, 39.17], [2.68, 4.59, 39.17], [1.61, 4.59, 37.63], [0.52, 0.01, 37.63], [3.77, 0.02, 36.08], [2.69, 4.59, 36.09], [1.6, 4.59, 34.57], [0.52, 0.01, 34.54], [3.76, 0.02, 32.98], [2.71, 4.59, 33.02], [1.41, 4.56, 31.75], [0.57, -0.0, 31.5]], "largest_force_eV_per_A": 0.013}, "run_times": ["structure search with the learned potential PET-MAD and D3 (70 atoms): 163 s on 16 vCPUs (Intel Xeon).", "r²SCAN+rVV10 potentials and edges of a bulk crystal in our DFT code, 2 runs (2 atoms): 6 s each on 16 vCPUs (Intel Xeon).", "HSE06 band edges of a bulk crystal in our DFT code, 2 runs (2 atoms): 8 to 11 s each on 16 vCPUs (Intel Xeon).", "r²SCAN+rVV10 relaxation of a slab in our DFT code, 3 runs (22 to 70 atoms): 31 to 261 s each on 16 vCPUs (AMD EPYC).", "r²SCAN+rVV10 single point of a slab in our DFT code, 3 runs (22 to 70 atoms): 18 to 88 s each on 16 vCPUs (AMD EPYC)."]}